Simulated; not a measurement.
{"material": "Pnma LaInO₃(110) on R-3m GeSb₂Te₄(0001)", "family": "junctions of semiconductors and insulators", "design": {"substrate": "GeSb2Te4", "film": "LaInO3", "fit": 1}, "method": "One abrupt interface between two stoichiometric slabs in vacuum, at 0 K, with the film strained to the substrate. Indices are on the axes of each space group's standard setting. Each crystal was relaxed beforehand in r²SCAN+rVV10 in VASP. The learned potential PET-MAD ranked its faces and endings, and with D3 chose the arrangement, and but for magnetic metals and some other magnets set the film's thinning and inner displacements and each slab's far face, which DFT holds as they are. r²SCAN+rVV10 in our DFT code (PAW, 480 eV, dipole correction) relaxed up to 6 Å on each side of the interface, and the same atoms of each slab alone, for up to three pairs of endings. The values are those of the pair with the highest work of separation less the cost of its two cuts, which is the potential's less what the bare slabs gain in DFT. Band edges are those of the unstrained bulk crystals in HSE06, plus any spin–orbit shift, lined up by the atoms' potentials in each slab's middle, and followed to the interface along any field there. The spin–orbit shifts of GeSb₂Te₄ are HSE06's own, on that build. They're how far the whole zone's edges move, against the mean potential, when the coupling is turned on. The spin–orbit shifts of LaInO₃ are from r²SCAN in VASP.", "check_against_measurements": {"summary": "The valence offsets were compared with published measurements on 103 pairs, whatever face was measured, and the conduction offsets on 40, many of them derived from measured gaps. They were 0.91 and 0.93 eV off (root mean square). Half of the valence offsets were within 0.38 eV, but 19 missed by over 1 eV, and the worst by 3.9 eV. Sorted afterwards, those with a face that is said to be made neutral by a partly filled plane, or with a warning of a field, did no better than predicting no change, and those with a gap of over 6 eV were about 1.2 eV off. The work and the dipole are unchecked. About a fifth of the library was added after this comparison: most of its magnets, ordered alloys and semimetals, every crystal of over 24 atoms, and those with Pr, Nd or a noble gas.", "properties": {"valence offset": {"bar": "missed, with a mean error in a change of 0.92 eV, against a bar of 0.35 and 1.76 for predicting no change", "least_change_taken_as_resolved": "0.95 eV"}, "conduction offset": {"bar": "missed, with a mean error in a change of 0.70 eV, against a bar of 0.35 and 1.42 for predicting no change", "least_change_taken_as_resolved": "0.95 eV"}}}, "known_limit": "Our DFT code often warns that a k-mesh, which is shifted off Γ, lacks the crystal's symmetry. For 107 bulk crystals with that warning, the HSE06 gaps were within 0.1 eV of VASP's. Its effect on the slabs is untested.", "warnings": ["GeSb₂Te₄ is a small ordered cell, which stands for a crystal whose mixed atoms are usually disordered. Its gap and band edges may differ from a random one's by a few tenths of an eV.", "Nothing tests how far the two crystals would react in time, or whether this interface could be grown. Other faces, endings or oxygen contents can give very different values."], "caution": "Some of these results are doubtful; see the notes after them.", "substrate": {"formula": "GeSb2Te4", "space_group": "R-3m", "lattice_lengths_A": [4.26, 4.26, 41.25], "face": "(0001)", "cells_in_the_ending": 1, "outer_planes_before_relaxing": "Te, Sb at 1.7 Å", "on_the_relaxed_bare_face": "each element's outermost atom lies at a depth of 0.0 Å for Te, 1.7 Å for Sb and 5.4 Å for Ge", "hse06_gap_eV": 0.12, "r2scan_rvv10_gap_without_spin_orbit_coupling_eV": 0.31, "spin_orbit_coupling_included": true, "bare_ionisation_energy_eV": 4.58, "bare_electron_affinity_eV": 4.45}, "film": {"formula": "LaInO3", "space_group": "Pnma", "lattice_lengths_A": [5.941, 8.227, 5.723], "face": "(110)", "cells_in_the_ending": 1, "outer_planes_before_relaxing": "La, O₂ at 0.4 Å, O at 0.8 Å, In₂ at 1.5 Å (the cut goes through a plane of LaO₄, and leaves it partly filled, with O₂)", "on_the_relaxed_bare_face": "each element's outermost atom lies at a depth of 0.0 Å for La, 0.1 Å for O and 1.3 Å for In", "note": "The lattice lengths are the unstrained crystal's, and the bare levels the strained film's.", "hse06_gap_eV": 4.35, "r2scan_rvv10_gap_without_spin_orbit_coupling_eV": 3.51, "spin_orbit_coupling_included": true, "bare_ionisation_energy_eV": 5.85, "bare_electron_affinity_eV": 1.5}, "fit": "2 cells of LaInO₃(110) on 7 of GeSb₂Te₄(0001), with [1-1-1] along [41-50], in 110.0 Å² and 258 atoms; the film is strained by −1.5% and −3.8% in the plane and +2.5% along its normal", "values": {"valence_offset_eV": -1.59, "conduction_offset_eV": 2.63, "work_of_separation_J_per_m2": 0.3, "shortest_distance_across_A": 3.09, "interface_dipole_eV": -0.32, "alignment": "straddling (type I), with the lower conduction edge in GeSb₂Te₄ and the higher valence edge in GeSb₂Te₄"}, "standard_errors": {"work_of_separation_J_per_m2": 0.02, "valence_offset_eV": 0.31, "conduction_offset_eV": 0.31, "interface_dipole_eV": 0.13, "shortest_distance_across_A": 0.01}, "definitions": {"valence_offset_eV": "The film's valence edge less the substrate's.", "conduction_offset_eV": "The film's conduction edge less the substrate's.", "work_of_separation_J_per_m2": "The energy to part the interface into two relaxed slabs, with the film still strained.", "shortest_distance_across_A": "The shortest distance between an atom of the substrate and one of the film.", "interface_dipole_eV": "How far joining raises the film's levels against the substrate's, from where a common vacuum level puts them.", "standard_errors": "Rough allowances for tied endings, a field in a slab, charge in r²SCAN's bands or a semimetal's gap on the k-mesh. They aren't statistical, and leave out the method's own error."}, "search": ["the learned potential PET-MAD, with D3's dispersion, relaxed 64 placings of 2 pairs of endings, and has a work of separation of 0.39 J/m² for this one", "GeSb₂Te₄ ends, before relaxing and in one cell of its face, in Te, Sb at 1.7 Å", "LaInO₃ ends, before relaxing and in one cell of its face, in La, O₂ at 0.4 Å, O at 0.8 Å, In₂ at 1.5 Å (the cut goes through a plane of LaO₄, and leaves it partly filled, with O₂)"], "other_endings": ["in the same DFT with LaInO₃ ending in O₂, LaO at 0.6 Å, In₂ at 1.4 Å, LaO at 2.2 Å (the cut goes through a plane of LaO₃, and leaves it partly filled, with O₂), which ranks 0.01 J/m² behind: valence offset −2.21 eV, conduction offset +2.02 eV, dipole −0.06 eV and work of separation 0.33 J/m², with a bare ionisation energy of 6.73 eV for LaInO₃ and O–Te nearest across (its joined cell's furthest atom, of O, moved 0.70 Å)", "another pair of endings ties with the first, in this ranking or in the potential's alone, so its values could have come first"], "bonding": "shortest distance across 3.09 Å (O–Te, the film's atom first); contacts within 1.17 times their covalent radii and 0.7 Å of both atoms' shortest: La–Te 3.6 per nm² at 3.48–3.71 Å", "structure": {"cell_A": [[-2.13, 11.067, 0.0], [-8.52, -7.378, 0.0], [0.0, 0.0, 60.48]], "symbols": "Te Sb Te Ge Te Sb Te Te Sb Te Ge Te Sb Te Te Sb Te Ge Te Sb Te Te Sb Te Ge Te Sb Te Te Sb Te Ge Te Sb Te Te Sb Te Ge Te Sb Te Te Sb Te Ge Te Sb Te Te Sb Te Ge Te Sb Te Te Sb Te Ge Te Sb Te Te Sb Te Ge Te Sb Te Te Sb Te Ge Te Sb Te Te Sb Te Ge Te Sb Te Te Sb Te Ge Te Sb Te Te Sb Te Ge Te Sb Te La O O O In In O La O O O O La O In In O La O O O O La O In In O La O O O O La O In In O La O O O O La O In In O La O O O O La O In In O La O O O O La O In In O La O O O O La O In In O O O La La O O O In In O La O O O O La O In In O La O O O O La O In In O La O O O O La O In In O La O O O O La O In In O La O O O O La O In In O La O O O O La O In In O La O O O O La O In In O O O La", "substrate_atoms": 98, "positions_from_the_learned_potential_A": [[-6.39, -1.23, 6.65], [-4.25, -2.46, 8.35], [-6.39, -3.69, 10.36], [-6.39, -1.23, 12.02], [-4.26, -2.46, 13.7], [-4.26, -0.0, 15.71], [-6.39, -1.23, 17.41], [-4.26, -2.46, 20.37], [-6.39, -3.69, 22.07], [-6.39, -1.23, 24.08], [-4.26, -2.46, 25.77], [-4.26, -0.0, 27.43], [-6.4, -1.23, 29.47], [-4.3, -2.43, 31.14], [-8.52, 2.46, 6.65], [-6.38, 1.23, 8.35], [-8.52, 0.0, 10.36], [-8.52, 2.46, 12.02], [-6.39, 1.23, 13.7], [-6.39, 3.69, 15.71], [-8.52, 2.46, 17.41], [-6.39, 1.23, 20.37], [-8.52, 0.0, 22.07], [-8.52, 2.46, 24.08], [-6.39, 1.23, 25.77], [-6.39, 3.69, 27.47], [-8.51, 2.37, 29.42], [-6.41, 1.22, 31.18], [-4.26, 2.46, 6.65], [-2.12, 1.23, 8.35], [-4.26, 0.0, 10.36], [-4.26, 2.46, 12.02], [-2.13, 1.23, 13.7], [-2.13, 3.69, 15.71], [-4.26, 2.46, 17.41], [-2.13, 1.23, 20.37], [-4.26, 0.0, 22.07], [-4.26, 2.46, 24.08], [-2.13, 1.23, 25.77], [-2.13, 3.7, 27.45], [-4.34, 2.49, 29.44], [-2.1, 1.29, 31.08], [-6.39, 6.15, 6.65], [-4.25, 4.92, 8.35], [-6.39, 3.69, 10.36], [-6.39, 6.15, 12.02], [-4.26, 4.92, 13.7], [-4.26, 7.38, 15.71], [-6.39, 6.15, 17.41], [-4.26, 4.92, 20.37], [-6.39, 3.69, 22.07], [-6.39, 6.15, 24.08], [-4.26, 4.92, 25.77], [-4.24, 7.38, 27.44], [-6.4, 6.15, 29.45], [-4.29, 4.9, 31.18], [-8.52, -4.92, 6.65], [-8.51, 4.92, 8.35], [-8.52, -7.38, 10.36], [-8.52, -4.92, 12.02], [-8.52, 4.92, 13.7], [-6.39, -3.69, 15.71], [-8.52, -4.92, 17.41], [-8.52, 4.92, 20.37], [-10.65, 3.69, 22.07], [-8.52, -4.92, 24.08], [-8.52, 4.92, 25.77], [-6.38, -3.68, 27.43], [-8.48, -4.87, 29.42], [-8.5, 4.9, 31.08], [-2.13, 6.15, 6.65], [-8.51, -2.46, 8.35], [-2.13, 3.69, 10.36], [-2.13, 6.15, 12.02], [-8.52, -2.46, 13.7], [-8.52, -0.0, 15.71], [-2.13, 6.15, 17.41], [-8.52, -2.46, 20.37], [-2.13, 3.69, 22.07], [-2.13, 6.15, 24.08], [-8.52, -2.46, 25.77], [-8.53, 0.02, 27.44], [-2.18, 6.09, 29.45], [-8.52, -2.47, 31.18], [-2.13, -1.23, 6.65], [-2.12, 8.61, 8.35], [-4.26, 7.38, 10.36], [-2.13, -1.23, 12.02], [-2.13, 8.61, 13.7], [-0.0, -0.0, 15.71], [-2.13, -1.23, 17.41], [-2.13, 8.61, 20.37], [-4.26, 7.38, 22.07], [-2.13, -1.23, 24.08], [-2.13, 8.61, 25.77], [-0.02, -0.01, 27.45], [-2.06, -1.21, 29.38], [-2.13, 8.58, 31.14], [-8.28, -5.35, 53.83], [-4.82, 0.47, 53.62], [-5.89, -2.93, 53.53], [-5.3, 7.33, 53.17], [-7.12, 6.56, 52.45], [-6.25, 1.03, 52.37], [-7.15, -4.9, 51.84], [-3.02, 1.29, 51.59], [-6.65, 4.8, 51.53], [-3.61, 5.08, 51.25], [-5.11, 2.24, 51.1], [-1.58, 3.08, 51.06], [-4.31, 7.32, 51.03], [-4.83, -3.34, 50.67], [-8.44, -5.12, 50.01], [-5.19, 4.12, 50.15], [-3.49, 0.48, 49.37], [-6.12, 0.99, 49.07], [-8.92, 5.06, 49.03], [-5.26, 5.88, 48.89], [-6.68, 3.26, 48.79], [-3.8, 3.44, 48.61], [-5.28, -4.3, 48.52], [-1.12, 2.06, 48.24], [-3.12, 1.7, 47.6], [-8.44, 3.54, 47.61], [-5.12, 1.34, 46.93], [-5.2, 3.96, 46.64], [-6.71, -3.73, 46.59], [-5.93, 7.54, 46.41], [-7.35, 4.88, 46.33], [-3.7, 5.72, 46.15], [-4.4, -1.28, 46.1], [-2.73, 2.88, 45.82], [-6.34, 1.12, 45.14], [-5.28, -4.42, 45.14], [-5.69, 3.04, 44.46], [-8.28, 3.51, 44.17], [-4.72, 0.19, 44.13], [-5.34, -2.65, 43.94], [-6.76, -5.31, 43.87], [-5.98, 5.96, 43.69], [-3.23, 1.96, 43.64], [-3.31, 4.58, 43.35], [-5.31, 4.22, 42.67], [-8.5, -5.0, 42.67], [-7.31, 3.87, 41.99], [-7.39, 6.49, 41.7], [-4.64, 2.49, 41.65], [-1.73, 2.69, 41.47], [-3.15, 0.03, 41.4], [-3.76, -2.81, 41.22], [-2.33, 4.94, 41.17], [-4.92, 5.41, 40.88], [-8.53, 3.64, 40.2], [-3.21, 1.8, 40.2], [-7.88, 5.58, 39.57], [-8.38, -5.03, 39.27], [-6.89, 2.72, 39.22], [-3.23, 3.6, 39.05], [-4.7, 0.93, 38.93], [-1.78, 1.1, 38.78], [-5.4, 4.47, 38.73], [-5.53, 7.14, 38.44], [-5.38, -4.33, 37.78], [-6.42, 1.24, 37.67], [-7.37, -4.69, 37.15], [-3.15, 1.63, 36.75], [-6.93, 4.96, 36.78], [-4.01, 5.28, 36.72], [-5.26, 2.68, 36.55], [-1.74, 3.38, 36.28], [-4.66, 7.48, 36.19], [-4.99, -3.07, 35.95], [-8.58, -4.7, 35.37], [-5.39, 4.34, 35.44], [-3.29, 0.66, 34.65], [-7.15, -5.81, 34.32], [-5.73, 5.85, 34.22], [-5.65, -4.13, 33.9], [-4.02, -1.66, 53.83], [-9.08, -3.22, 53.62], [-1.63, 0.76, 53.53], [-9.56, 3.64, 53.17], [-2.87, 10.25, 52.45], [-1.99, 4.71, 52.37], [-2.89, -1.21, 51.84], [-7.28, -2.4, 51.59], [-2.39, 8.49, 51.53], [-7.87, 1.39, 51.25], [-9.37, -1.44, 51.1], [-5.84, -0.61, 51.06], [-8.57, 3.63, 51.03], [-0.57, 0.35, 50.67], [-4.18, -1.43, 50.01], [-9.45, 0.43, 50.15], [-7.75, -3.21, 49.37], [-1.86, 4.68, 49.07], [-4.66, 8.74, 49.03], [-9.52, 2.19, 48.89], [-2.42, 6.95, 48.79], [-8.06, -0.25, 48.61], [-1.02, -0.61, 48.52], [-5.38, -1.63, 48.24], [-7.38, -1.99, 47.6], [-4.18, 7.23, 47.61], [-9.38, -2.35, 46.93], [-9.46, 0.27, 46.64], [-2.45, -0.04, 46.59], [-10.19, 3.85, 46.41], [-3.09, 8.57, 46.33], [-7.96, 2.03, 46.15], [-8.66, -4.97, 46.1], [-6.99, -0.81, 45.82], [-2.08, 4.8, 45.14], [-1.02, -0.73, 45.14], [-1.43, 6.73, 44.46], [-4.02, 7.2, 44.17], [-8.98, -3.5, 44.13], [-1.08, 1.04, 43.94], [-2.5, -1.62, 43.87], [-10.24, 2.27, 43.69], [-7.49, -1.73, 43.64], [-7.57, 0.89, 43.35], [-9.57, 0.54, 42.67], [-4.24, -1.31, 42.67], [-3.05, 7.55, 41.99], [-3.13, 10.18, 41.7], [-8.9, -1.2, 41.65], [-5.99, -1.0, 41.47], [-7.41, -3.66, 41.4], [-8.02, -6.5, 41.22], [-6.59, 1.25, 41.17], [-9.18, 1.72, 40.88], [-4.27, 7.33, 40.2], [-7.47, -1.89, 40.2], [-3.62, 9.26, 39.58], [-4.12, -1.33, 39.27], [-2.64, 6.4, 39.21], [-7.48, -0.09, 39.05], [-8.96, -2.76, 38.93], [-6.03, -2.59, 38.78], [-9.66, 0.77, 38.75], [-9.8, 3.46, 38.44], [-1.13, -0.65, 37.79], [-2.17, 4.92, 37.66], [-3.12, -1.03, 37.15], [-7.38, -2.03, 36.76], [-2.67, 8.64, 36.79], [-8.27, 1.58, 36.76], [-9.52, -1.02, 36.54], [-5.93, -0.3, 36.3], [-8.93, 3.8, 36.19], [-0.74, 0.61, 35.99], [-4.28, -1.05, 35.34], [-9.64, 0.65, 35.45], [-7.57, -3.0, 34.67], [-2.75, -2.13, 34.33], [-9.87, 2.23, 34.3], [-1.31, -0.44, 33.92]], "relaxed_positions_A": [[-6.39, -1.23, 6.65], [-4.25, -2.46, 8.35], [-6.39, -3.69, 10.36], [-6.39, -1.23, 12.02], [-4.26, -2.46, 13.7], [-4.26, 0.0, 15.71], [-6.39, -1.23, 17.41], [-4.26, -2.46, 20.37], [-6.39, -3.69, 22.07], [-6.39, -1.23, 24.08], [-4.26, -2.46, 25.77], [-4.27, -0.0, 27.44], [-6.4, -1.24, 29.51], [-4.29, -2.44, 31.18], [-8.52, 2.46, 6.65], [-6.38, 1.23, 8.35], [-8.52, 0.0, 10.36], [-8.52, 2.46, 12.02], [-6.39, 1.23, 13.7], [-6.39, 3.69, 15.71], [-8.52, 2.46, 17.41], [-6.39, 1.23, 20.37], [-8.52, 0.0, 22.07], [-8.52, 2.46, 24.08], [-6.39, 1.23, 25.77], [-6.39, 3.68, 27.46], [-8.5, 2.38, 29.44], [-6.4, 1.23, 31.2], [-4.26, 2.46, 6.65], [-2.12, 1.23, 8.35], [-4.26, 0.0, 10.36], [-4.26, 2.46, 12.02], [-2.13, 1.23, 13.7], [-2.13, 3.69, 15.71], [-4.26, 2.46, 17.41], [-2.13, 1.23, 20.37], [-4.26, 0.0, 22.07], [-4.26, 2.46, 24.08], [-2.13, 1.23, 25.77], [-2.14, 3.68, 27.44], [-4.32, 2.53, 29.48], [-2.11, 1.28, 31.11], [-6.39, 6.15, 6.65], [-4.25, 4.92, 8.35], [-6.39, 3.69, 10.36], [-6.39, 6.15, 12.02], [-4.26, 4.92, 13.7], [-4.26, 7.38, 15.71], [-6.39, 6.15, 17.41], [-4.26, 4.92, 20.37], [-6.39, 3.69, 22.07], [-6.39, 6.15, 24.08], [-4.26, 4.92, 25.77], [-4.26, 7.38, 27.44], [-6.42, 6.14, 29.5], [-4.3, 4.93, 31.25], [-8.52, -4.92, 6.65], [-8.51, 4.92, 8.35], [-8.52, -7.38, 10.36], [-8.52, -4.92, 12.02], [-8.52, 4.92, 13.7], [-6.39, -3.69, 15.71], [-8.52, -4.92, 17.41], [-8.52, 4.92, 20.37], [-10.65, 3.69, 22.07], [-8.52, -4.92, 24.08], [-8.52, 4.92, 25.77], [-6.38, -3.69, 27.44], [-8.49, -4.88, 29.47], [-8.53, 4.87, 31.13], [-2.13, 6.15, 6.65], [-8.51, -2.46, 8.35], [-2.13, 3.69, 10.36], [-2.13, 6.15, 12.02], [-8.52, -2.46, 13.7], [-8.52, 0.0, 15.71], [-2.13, 6.15, 17.41], [-8.52, -2.46, 20.37], [-2.13, 3.69, 22.07], [-2.13, 6.15, 24.08], [-8.52, -2.46, 25.77], [-8.53, -0.0, 27.43], [-2.19, 6.07, 29.49], [-8.54, -2.46, 31.22], [-2.13, -1.23, 6.65], [-2.12, 8.61, 8.35], [-4.26, 7.38, 10.36], [-2.13, -1.23, 12.02], [-2.13, 8.61, 13.7], [0.0, 0.0, 15.71], [-2.13, -1.23, 17.41], [-2.13, 8.61, 20.37], [-4.26, 7.38, 22.07], [-2.13, -1.23, 24.08], [-2.13, 8.61, 25.77], [-0.01, -0.01, 27.46], [-2.06, -1.22, 29.38], [-2.13, 8.57, 31.13], [-8.28, -5.34, 53.78], [-4.82, 0.49, 53.57], [-5.89, -2.91, 53.48], [-5.3, 7.35, 53.12], [-7.12, 6.58, 52.39], [-6.24, 1.04, 52.32], [-7.14, -4.88, 51.79], [-3.02, 1.31, 51.54], [-6.65, 4.82, 51.48], [-3.6, 5.1, 51.2], [-5.1, 2.26, 51.05], [-1.57, 3.1, 51.0], [-4.31, 7.34, 50.98], [-4.83, -3.32, 50.62], [-8.43, -5.1, 49.95], [-5.19, 4.14, 50.09], [-3.48, 0.5, 49.32], [-6.11, 1.01, 49.01], [-8.92, 5.07, 48.98], [-5.25, 5.9, 48.84], [-6.67, 3.28, 48.73], [-3.8, 3.46, 48.56], [-5.28, -4.28, 48.47], [-1.11, 2.07, 48.19], [-3.11, 1.71, 47.55], [-8.44, 3.56, 47.55], [-5.11, 1.36, 46.87], [-5.19, 3.98, 46.59], [-6.7, -3.71, 46.53], [-5.92, 7.56, 46.36], [-7.35, 4.9, 46.28], [-3.7, 5.74, 46.1], [-4.4, -1.26, 46.05], [-2.73, 2.9, 45.76], [-6.34, 1.13, 45.08], [-5.27, -4.4, 45.08], [-5.69, 3.06, 44.4], [-8.28, 3.53, 44.12], [-4.72, 0.21, 44.07], [-5.33, -2.63, 43.89], [-6.76, -5.29, 43.81], [-5.97, 5.98, 43.63], [-3.22, 1.98, 43.58], [-3.3, 4.6, 43.29], [-5.3, 4.24, 42.61], [-8.5, -4.98, 42.62], [-7.3, 3.88, 41.94], [-7.38, 6.51, 41.65], [-4.63, 2.51, 41.6], [-1.72, 2.71, 41.42], [-3.15, 0.05, 41.35], [-3.76, -2.8, 41.16], [-2.33, 4.96, 41.11], [-4.92, 5.43, 40.83], [-8.53, 3.66, 40.15], [-3.2, 1.82, 40.15], [-7.88, 5.58, 39.48], [-8.38, -4.99, 39.22], [-6.9, 2.75, 39.14], [-3.23, 3.62, 38.98], [-4.69, 0.95, 38.86], [-1.78, 1.14, 38.72], [-5.39, 4.49, 38.67], [-5.54, 7.14, 38.39], [-5.38, -4.31, 37.73], [-6.42, 1.26, 37.61], [-7.37, -4.66, 37.06], [-3.16, 1.65, 36.71], [-6.94, 5.08, 36.54], [-4.01, 5.31, 36.61], [-5.26, 2.72, 36.54], [-1.76, 3.41, 36.18], [-4.6, 7.53, 36.22], [-4.96, -3.05, 35.92], [-8.6, -4.68, 35.3], [-5.34, 4.33, 35.33], [-3.28, 0.65, 34.58], [-7.22, -5.86, 34.23], [-5.73, 5.63, 33.89], [-5.6, -4.24, 33.99], [-4.02, -1.65, 53.78], [-9.08, -3.2, 53.57], [-1.63, 0.78, 53.48], [-9.56, 3.66, 53.12], [-2.86, 10.27, 52.39], [-1.98, 4.73, 52.32], [-2.88, -1.19, 51.79], [-7.28, -2.38, 51.54], [-2.39, 8.51, 51.48], [-7.86, 1.41, 51.2], [-9.36, -1.43, 51.05], [-5.83, -0.59, 51.0], [-8.57, 3.65, 50.98], [-0.57, 0.37, 50.62], [-4.17, -1.41, 49.95], [-9.45, 0.45, 50.09], [-7.74, -3.19, 49.32], [-1.85, 4.7, 49.01], [-4.66, 8.76, 48.98], [-9.51, 2.21, 48.84], [-2.41, 6.97, 48.73], [-8.06, -0.23, 48.56], [-1.02, -0.59, 48.47], [-5.37, -1.62, 48.19], [-7.37, -1.97, 47.55], [-4.18, 7.25, 47.55], [-9.37, -2.33, 46.87], [-9.45, 0.29, 46.59], [-2.44, -0.02, 46.53], [-10.18, 3.87, 46.36], [-3.09, 8.58, 46.28], [-7.96, 2.05, 46.1], [-8.66, -4.95, 46.05], [-6.99, -0.79, 45.76], [-2.08, 4.82, 45.08], [-1.01, -0.71, 45.08], [-1.43, 6.75, 44.4], [-4.02, 7.21, 44.12], [-8.98, -3.48, 44.07], [-1.07, 1.06, 43.89], [-2.5, -1.6, 43.81], [-10.23, 2.29, 43.63], [-7.48, -1.71, 43.58], [-7.56, 0.91, 43.29], [-9.56, 0.55, 42.61], [-4.24, -1.29, 42.62], [-3.04, 7.57, 41.94], [-3.12, 10.2, 41.65], [-8.89, -1.18, 41.6], [-5.98, -0.98, 41.42], [-7.41, -3.64, 41.35], [-8.02, -6.49, 41.16], [-6.59, 1.27, 41.11], [-9.18, 1.74, 40.83], [-4.27, 7.35, 40.15], [-7.46, -1.87, 40.15], [-3.62, 9.27, 39.5], [-4.12, -1.31, 39.22], [-2.66, 6.43, 39.11], [-7.48, -0.08, 38.98], [-8.96, -2.73, 38.85], [-6.03, -2.56, 38.72], [-9.65, 0.79, 38.69], [-9.79, 3.47, 38.39], [-1.12, -0.61, 37.75], [-2.17, 4.94, 37.6], [-3.1, -1.01, 37.07], [-7.39, -2.0, 36.71], [-2.64, 8.74, 36.63], [-8.26, 1.61, 36.67], [-9.52, -1.0, 36.49], [-5.95, -0.27, 36.21], [-8.9, 3.82, 36.18], [-0.73, 0.64, 35.96], [-4.29, -1.04, 35.28], [-9.58, 0.65, 35.37], [-7.54, -3.01, 34.59], [-2.79, -2.18, 34.26], [-9.82, 2.17, 34.13], [-1.28, -0.49, 33.99]], "largest_force_eV_per_A": 0.071}, "notes_on_the_results": {"warnings": ["Spin–orbit coupling may close or invert GeSb₂Te₄'s gap, so its edges may be out by a few tenths of an eV.", "LaInO₃'s bare levels, and so the dipole, are those of its partly filled plane, and may be far from a real surface's. So may the line-up, where the crystals hardly bond.", "The comparison with measurements had no search of the whole zone, and took every spin–orbit shift from r²SCAN, so it doesn't test how the edges of GeSb₂Te₄ are found here."]}, "run_times": ["structure search with the learned potential PET-MAD and D3 (258 atoms): 672 s on 16 vCPUs (AMD EPYC).", "r²SCAN+rVV10 potentials and edges of a bulk crystal in our DFT code, 2 runs (7 to 20 atoms): 13 to 18 s each on 16 vCPUs (AMD EPYC, Intel Xeon).", "HSE06 band edges of a bulk crystal in our DFT code (7 atoms): 31 s on 16 vCPUs (AMD EPYC).", "HSE06 band edges of a bulk crystal in our DFT code (20 atoms): 16 s on 60 vCPUs (AMD EPYC).", "r²SCAN+rVV10 relaxation of a slab in our DFT code, 5 runs (98 to 258 atoms): 122 to 3,915 s each on 16 vCPUs (AMD EPYC, Intel Xeon).", "r²SCAN+rVV10 single point of a slab in our DFT code, 5 runs (98 to 258 atoms): 60 to 631 s each on 16 vCPUs (AMD EPYC, Intel Xeon).", "HSE06 band edges of GeSb₂Te₄, at listed points and over the zone, in our DFT code (7 atoms): 35 s on 16 vCPUs (Intel Xeon).", "HSE06 band edges of GeSb₂Te₄ over the zone, without and with spin–orbit coupling, each started from r²SCAN, in our DFT code (7 atoms): 131 s on 16 vCPUs (Intel Xeon).", "HSE06 band edges of LaInO₃, at listed points and over the zone, in our DFT code (20 atoms): 24 s on 16 vCPUs (Intel Xeon)."]}